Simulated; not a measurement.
{"reaction": "NiCp(NO) + Al(CH3)3 → Ni(CH3)(NO) + Al(CH3)2Cp", "what": "Exchange of ligands in the gas: Cp on Ni changes places with CH3 on the Al of Al(CH3)3.", "abbreviations": {"Cp": "cyclopentadienyl, C5H5"}, "about": "One reaction of two uncharged molecules in the gas. The first is a precursor for atomic layer or chemical vapour deposition, a fragment of one or the product of its earlier exchanges, and the other a co-reactant, etchant, by-product or radical that it may meet. Such reactions run where doses overlap, and are only analogues of those on a surface. The reaction was listed by rule, so the same pair may react faster in another way, and its molecules may never have been made. Each is taken as a monomer, though some, such as BH3 and many of Al's, dimerise. Formulas show which atoms are joined, and no multiple bonds.", "method": {"program": "PySCF 2.15.1, in Gaussian basis sets with density fitting. Elements beyond Kr have scalar-relativistic core potentials, and lighter ones no relativity.", "search": "The learned potential OrbMol-v2 searched each molecule's shapes, conformers and spins. It sought the path from random guesses with the bonds half made, and by drawing the free molecules together, and followed each saddle down on both sides. Isomers of one complex are taken to interconvert freely.", "structures": "The lowest few forms of each molecule and the lowest path's saddles were relaxed in ωB97X-D3(BJ), in def2-TZVP with def2-SVP on C and H. So were that path's intermediates, and the reactants' complex and the deepest one where the potential binds them by over 34 kJ/mol, in one whole spin. That functional also gave the harmonic vibrations (by finite differences), the dipoles, the Mayer bond orders and the Hirshfeld charges, whose free atoms are spherical, spin-restricted Hartree–Fock ones.", "energies": "Single points on those structures in def2-TZVPD, with no counterpoise correction. ωB97M-V is the main method, and each molecule has the spin that is lowest in it. Open shells are unrestricted, and so is a singlet saddle, pair's complex or molecule with a partly filled d shell, where ωB97X-D3(BJ) finds that lower. Those states were tested for stability only in that functional, from which the others start. The d⁰ molecules of Cr, Ru and Os were tested too, unless a doubt says otherwise, but are taken as open shells only where all four functionals prefer that by 8 kJ/mol or more, since exact exchange favours it. Other singlet molecules are restricted and untested. r²SCAN has no exact exchange, and usually puts barriers too low. Spin–orbit coupling is left out, but for the levels of free O, OH and halogen atoms, which are from separate first-order PBE0 runs in our DFT code.", "thermal_terms": "Ideal gases at 1 bar, of rigid rotors with unscaled harmonic vibrations, each in one conformer. The entropy of modes under about 100 cm⁻¹ is damped by Grimme's formula. All the methods share these terms.", "rates": "Transition-state theory from the free reactants over each saddle, with Eckart's tunnelling. That is in series with their meeting, as hard spheres 5 Å across, and with the products' parting, by detailed balance with such a meeting (or for a single product, with its falling apart at kT/h). They're forward rates, in the limit of high pressure, with any complex in a steady state. An error of 10 kJ/mol changes one eightfold at 300 °C. The shared entropies' error can be tenfold too, and isn't in the spread."}, "known_errors": ["Against measurements on small molecules, ωB97M-V missed three of our five marks. Its reaction enthalpies are off by 7 kJ/mol on average (8%) in 27 cases with no transition metal, which passed, and by 20 (24%) in 14 with one, which missed. Its 16 rates of abstraction are off threefold on average, which passed. Its 12 other rates are off twentyfold, and their changes between like cases by 106%, which missed. The worst are its only two of transition metals: Ti(NMe2)4 with NH3 is ten million times too slow, for no known reason, and Fe(CO)4 with H2, which changes spin, 20,000 times too fast. Its 20 activation energies are off by 7 kJ/mol (42%), which missed. In that order CCSD(T), which lacks that Ti case, is off by 6%, 16%, elevenfold, eightfold and 21%. Four more cases have no calculated rate. Nearly all the rates are of silanes and germanes, and none is of Mo, W, Ru, Rh or Ir, nor of an exchange between centres, a silylation, an addition to an oxo or a transfer of O.", "In 47 random cases with a rate, most of them small, a separate search from other random starts gave one over ten times higher in 1 (2%), by 300,000 times, and over ten times lower in 2.", "DFT refines only the potential's lowest saddle for a stage, unless that fails. "], "molecules": {"NiCp(NO)": {"spin": "singlet", "reacting_bonds": ["Ni–C 2.14 Å, order 0.35; summed over that group's 5 donor atoms, 1.74"], "charges_e": ["Ni +0.17"], "dipole_D": 1.14, "symmetry_number": 5}, "Al(CH3)3": {"spin": "singlet", "reacting_bonds": ["Al–C 1.96 Å, order 1.05"], "dipole_D": 0.01, "symmetry_number": 6}, "Ni(CH3)(NO)": {"spin": "singlet", "reacting_bonds": ["Ni–C 1.94 Å, order 1.05"], "charges_e": ["Ni +0.26"], "dipole_D": 1.32, "symmetry_number": 1}, "Al(CH3)2Cp": {"spin": "singlet", "reacting_bonds": ["Al–C 2.26 Å, order 0.42; summed over that group's 5 donor atoms, 1.88"], "charges_e": ["Al +0.50"], "dipole_D": 0.93, "symmetry_number": 1}}, "reaction_enthalpy_at_298_K_kJ_mol": {"ωB97M-V": 135.4, "PW6B95-D3(BJ)": 138.0, "PBE0-D3(BJ)": 137.2, "r²SCAN-D4": 171.1, "range": "35.7 kJ/mol, 25% of their mean size", "signs": "agree"}, "of_which_zero_point_kJ_mol": -2.9, "reaction_entropy_at_298_K_J_mol_K": 32.0, "ωB97M-V_reaction_free_energy_at_1_bar_kJ_mol": {"100 °C": 123.5, "200 °C": 120.5, "300 °C": 117.4, "400 °C": 114.3}, "paths": [{"whole_spin": "singlet", "tries": 64, "path": "The lowest found. A lower one may exist.", "stages": [{"saddle_between": "the reactants' complex and an intermediate with both the old and the new bonds, by descents in DFT", "imaginary_mode_cm-1": "103i", "enthalpy_over_the_free_reactants_at_298_K_kJ_mol": {"ωB97M-V": -2.5, "PW6B95-D3(BJ)": -3.6, "PBE0-D3(BJ)": -0.3, "r²SCAN-D4": 11.4, "range": "15.0 kJ/mol, of values near zero", "signs": "differ"}, "of_which_zero_point_kJ_mol": 2.7, "entropy_at_298_K_J_mol_K": -166.3, "parting": ["Ni–C 2.13 Å, order 0.34; summed over that group's 5 donor atoms, 1.73", "Al–C 1.99 Å, order 0.96"], "forming": ["Ni–C 2.74 Å, order 0.12", "Al–C 2.70 Å, order 0.17; summed over that group's 5 donor atoms, 0.21"], "other_bonds_between_the_two": ["Ni–Al 2.75 Å, order 0.14"], "charge_on_the_first_reactants_atoms_e": 0.14, "spin_on_them": 0.0, "structure_Å": "Ni 0.00 0.00 0.00; C 0.82 0.94 -1.82; H 1.84 0.80 -2.20; C -0.30 0.15 -2.15; H -0.31 -0.71 -2.83; C -1.43 0.66 -1.44; H -2.44 0.27 -1.47; C -0.99 1.77 -0.66; H -1.61 2.38 0.00; C 0.41 1.94 -0.89; H 1.00 2.80 -0.56; N -0.52 -0.94 1.35; O -1.41 -1.23 2.03; Al 2.26 1.25 0.95; C 1.38 1.99 2.54; H 0.83 2.92 2.31; H 0.66 1.29 3.00; H 2.12 2.25 3.31; C 3.58 2.36 0.01; H 3.73 2.08 -1.04; H 4.56 2.25 0.50; H 3.34 3.44 0.04; C 2.53 -0.71 0.76; H 3.59 -0.83 0.47; H 2.38 -1.22 1.73; H 1.96 -1.29 0.01"}, {"no_barrier": "On the potential the free products can fall together into an intermediate with both the old and the new bonds with no barrier. ωB97X-D3(BJ) single points at 22 places on that approach, from +14 to -125 kJ/mol over those molecules in their lowest spins, show none over 4 kJ/mol, though one between two of them wouldn't show, and that functional and basis tend to bind more than ωB97M-V does."}], "lowest_complexes_found": [{"what": "the reactants' complex", "enthalpy_over_the_free_reactants_at_298_K_kJ_mol": {"ωB97M-V": -22.1, "PW6B95-D3(BJ)": -24.5, "PBE0-D3(BJ)": -20.6, "r²SCAN-D4": -25.3, "range": "4.7 kJ/mol, 20% of their mean size", "signs": "agree"}, "entropy_at_298_K_J_mol_K": -154.0, "parting": ["Ni–C 2.13 Å, order 0.36; summed over that group's 5 donor atoms, 1.84", "Al–C 1.96 Å, order 1.07"], "forming": ["Ni–C 3.54 Å, order 0.00", "Al–C 3.19 Å, order 0.05; summed over that group's 5 donor atoms, 0.10"], "charge_on_the_first_reactants_atoms_e": 0.15, "spin_on_them": -0.02}, {"what": "an intermediate with both the old and the new bonds", "enthalpy_over_the_free_reactants_at_298_K_kJ_mol": {"ωB97M-V": -0.4, "PW6B95-D3(BJ)": 3.3, "PBE0-D3(BJ)": 5.6, "r²SCAN-D4": 26.5, "range": "26.9 kJ/mol, 301% of their mean size", "signs": "too near zero to tell"}, "entropy_at_298_K_J_mol_K": -153.4, "parting": ["Ni–C 2.20 Å, order 0.28; summed over that group's 5 donor atoms, 1.46", "Al–C 2.06 Å, order 0.70"], "forming": ["Ni–C 2.18 Å, order 0.43", "Al–C 2.47 Å, order 0.29; summed over that group's 5 donor atoms, 0.36"], "other_bonds_between_the_two": ["Ni–Al 2.42 Å, order 0.29"], "charge_on_the_first_reactants_atoms_e": 0.09, "spin_on_them": -0.01}]}], "rates": {"°C": [100, 200, 300, 400], "log10_rate_constant_cm3_per_molecule_and_s": {"ωB97M-V": [-26.8, -22.8, -20.1, -18.3], "PW6B95-D3(BJ)": [-27.2, -23.1, -20.4, -18.5], "PBE0-D3(BJ)": [-27.1, -23.0, -20.3, -18.4], "r²SCAN-D4": [-31.8, -26.7, -23.4, -21.0], "range": [5.0, 3.9, 3.3, 2.7]}, "ωB97M-V_log10_chance_per_collision": [-17.3, -13.3, -10.7, -8.9], "ωB97M-V_limited_at_300_°C_by": "the products' parting, so this is only a ceiling, and the need to line up can make the real rate far lower", "ωB97M-V_tunnelling_factor_at_the_highest_saddle": [1.0, 1.0, 1.0, 1.0]}, "doubts": ["Some of these results are doubtful; see the notes after them."], "notes_on_the_results": {"doubts": ["NiCp(NO) mixes spins (⟨S²⟩ is 0.83 in ωB97M-V, for 0), so one determinant describes it poorly, and nothing was projected out.", "Ni(CH3)(NO) mixes spins (⟨S²⟩ is 1.02 in ωB97M-V, for 0), so one determinant describes it poorly, and nothing was projected out.", "The singlet saddle mixes spins (⟨S²⟩ is 0.95 in ωB97M-V, for 0), so one determinant describes it poorly, and nothing was projected out.", "A complex mixes spins (⟨S²⟩ is 0.74 in ωB97M-V, for 0), so one determinant describes it poorly, and nothing was projected out.", "A complex mixes spins (⟨S²⟩ is 0.91 in ωB97M-V, for 0), so one determinant describes it poorly, and nothing was projected out.", "Its highest saddle lies below the free reactants in electronic energy, where transition-state theory overstates the rate. No barrier was sought on the way into the complex before it."]}, "run_times": ["search over shapes, conformers and spins, with the learned potential OrbMol-v2, 4 runs (7 to 19 atoms): 23 to 73 s each on 4 vCPUs (AMD EPYC).", "ωB97X-D3(BJ) relaxations and vibrations, and single points in four functionals, in PySCF, 2 runs (13 to 19 atoms): 802 to 882 s each on 8 vCPUs (AMD EPYC).", "ωB97X-D3(BJ) relaxations and vibrations, and single points in four functionals, in PySCF (13 atoms): 320 s on 4 vCPUs (AMD EPYC).", "ωB97X-D3(BJ) relaxations and vibrations, and single points in four functionals, in PySCF (7 atoms): 288 s on 16 vCPUs (AMD EPYC).", "search for a reaction's path, with the learned potential OrbMol-v2 (26 atoms): 937 s on 16 vCPUs (AMD EPYC).", "ωB97X-D3(BJ) saddle search and vibrations, and single points in four functionals, in PySCF (26 atoms): 10,439 s on 16 vCPUs (AMD EPYC).", "ωB97X-D3(BJ) single points along a path, in PySCF (26 atoms): 4,635 s on 16 vCPUs (Intel Xeon).", "ωB97X-D3(BJ) relaxation of a complex, its vibrations, and single points in four functionals, in PySCF, 2 runs (26 atoms): 6,229 to 9,147 s each on 16 vCPUs (AMD EPYC, Intel Xeon)."]}